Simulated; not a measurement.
{"material": "Pm-3m TlCl(100) on Fm-3m SrS(100)", "family": "junctions of semiconductors and insulators", "design": {"substrate": "SrS", "film": "TlCl", "fit": 1}, "method": "One abrupt interface between two stoichiometric slabs in vacuum, at 0 K, with the film strained to the substrate. Indices are on the axes of each space group's standard setting. Each crystal was relaxed beforehand in r²SCAN+rVV10 in VASP. The learned potential PET-MAD ranked its faces and endings, and with D3 chose the arrangement, and but for magnetic metals and some other magnets set the film's thinning and inner displacements and each slab's far face, which DFT holds as they are. r²SCAN+rVV10 in our DFT code (PAW, 480 eV, dipole correction) relaxed up to 6 Å on each side of the interface, and the same atoms of each slab alone, for up to three pairs of endings. The values are those of the pair with the highest work of separation less the cost of its two cuts, which is the potential's less what the bare slabs gain in DFT. Band edges are those of the unstrained bulk crystals in HSE06, plus any spin–orbit shift, lined up by the atoms' potentials in each slab's middle, and followed to the interface along any field there. The spin–orbit shifts of TlCl are HSE06's own, on that build. They're how far the whole zone's edges move, against the mean potential, when the coupling is turned on. The spin–orbit shifts of SrS are from r²SCAN in VASP.", "check_against_measurements": {"summary": "The valence offsets were compared with published measurements on 103 pairs, whatever face was measured, and the conduction offsets on 40, many of them derived from measured gaps. They were 0.91 and 0.93 eV off (root mean square). Half of the valence offsets were within 0.38 eV, but 19 missed by over 1 eV, and the worst by 3.9 eV. Sorted afterwards, those with a face that is said to be made neutral by a partly filled plane, or with a warning of a field, did no better than predicting no change, and those with a gap of over 6 eV were about 1.2 eV off. The work and the dipole are unchecked. About a fifth of the library was added after this comparison: most of its magnets, ordered alloys and semimetals, every crystal of over 24 atoms, and those with Pr, Nd or a noble gas.", "properties": {"valence offset": {"bar": "missed, with a mean error in a change of 0.92 eV, against a bar of 0.35 and 1.76 for predicting no change", "least_change_taken_as_resolved": "0.95 eV"}, "conduction offset": {"bar": "missed, with a mean error in a change of 0.70 eV, against a bar of 0.35 and 1.42 for predicting no change", "least_change_taken_as_resolved": "0.95 eV"}}}, "known_limit": "Our DFT code often warns that a k-mesh, which is shifted off Γ, lacks the crystal's symmetry. For 107 bulk crystals with that warning, the HSE06 gaps were within 0.1 eV of VASP's. Its effect on the slabs is untested.", "warnings": ["Nothing tests how far the two crystals would react in time, or whether this interface could be grown. Other faces, endings or oxygen contents can give very different values."], "caution": "Some of these results are doubtful; see the notes after them.", "substrate": {"formula": "SrS", "space_group": "Fm-3m", "lattice_lengths_A": [6.025, 6.025, 6.025], "face": "(100)", "cells_in_the_ending": 1, "outer_planes_before_relaxing": "SrS, SrS at 3.0 Å", "on_the_relaxed_bare_face": "each element's outermost atom lies at a depth of 0.0 Å for S and 0.0 Å for Sr", "hse06_gap_eV": 3.42, "r2scan_rvv10_gap_without_spin_orbit_coupling_eV": 2.86, "spin_orbit_coupling_included": true, "bare_ionisation_energy_eV": 5.1, "bare_electron_affinity_eV": 1.68}, "film": {"formula": "TlCl", "space_group": "Pm-3m", "lattice_lengths_A": [3.796, 3.796, 3.796], "face": "(100)", "cells_in_the_ending": 2, "outer_planes_before_relaxing": "Tl, Cl₂ at 1.9 Å", "on_the_relaxed_bare_face": "each element's outermost atom lies at a depth of 0.0 Å for Tl and 1.4 Å for Cl", "note": "The lattice lengths are the unstrained crystal's, and the bare levels the strained film's.", "hse06_gap_eV": 2.22, "r2scan_rvv10_gap_without_spin_orbit_coupling_eV": 2.37, "spin_orbit_coupling_included": true, "bare_ionisation_energy_eV": 5.14, "bare_electron_affinity_eV": 2.92}, "fit": "10 cells of TlCl(100) on 8 of SrS(100), with [031] along [001], in 145.2 Å² and 196 atoms; the film is strained by +0.4% and +0.4% in the plane and −0.2% along its normal", "values": {"valence_offset_eV": 0.03, "conduction_offset_eV": -1.17, "work_of_separation_J_per_m2": 0.26, "shortest_distance_across_A": 3.04, "interface_dipole_eV": 0.06, "alignment": "between types I and II, as the two valence edges are nearly level"}, "standard_errors": {}, "definitions": {"valence_offset_eV": "The film's valence edge less the substrate's.", "conduction_offset_eV": "The film's conduction edge less the substrate's.", "work_of_separation_J_per_m2": "The energy to part the interface into two relaxed slabs, with the film still strained.", "shortest_distance_across_A": "The shortest distance between an atom of the substrate and one of the film.", "interface_dipole_eV": "How far joining raises the film's levels against the substrate's, from where a common vacuum level puts them."}, "search": ["the learned potential PET-MAD, with D3's dispersion, relaxed 32 placings, and has a work of separation of 0.24 J/m² for this one", "SrS ends, before relaxing and in one cell of its face, in SrS, SrS at 3.0 Å", "TlCl(100) is made neutral by a partly filled outer plane, and ends, before relaxing and in 2 cells of its face, in Tl, Cl₂ at 1.9 Å"], "other_endings": [], "bonding": "shortest distance across 3.04 Å (Cl–Sr, the film's atom first); contacts within 1.17 times their covalent radii and 0.7 Å of both atoms' shortest: Cl–Sr 1.4 per nm² at 3.04–3.05 Å, Tl–Sr 3.4 per nm² at 3.34–3.52 Å", "structure": {"cell_A": [[8.521, 8.521, 0.0], [-8.521, 8.521, 0.0], [0.0, 0.0, 50.4]], "symbols": "Sr S Sr S Sr S Sr S Sr S Sr S Sr S Sr S Sr S Sr S Sr S Sr S Sr S Sr S Sr S Sr S Sr S Sr S Sr S Sr S Sr S Sr S Sr S Sr S Sr S Sr S Sr S Sr S Sr S Sr S Sr S Sr S Sr S Sr S Sr S Sr S Sr S Sr S Sr S Sr S Sr S Sr S Sr S Sr S Sr S Sr S Sr S Sr S Tl Cl Cl Tl Tl Cl Cl Tl Tl Cl Cl Tl Tl Cl Cl Tl Tl Cl Cl Tl Tl Cl Cl Tl Tl Cl Cl Tl Tl Cl Cl Tl Tl Cl Cl Tl Tl Cl Cl Tl Tl Cl Cl Tl Tl Cl Cl Tl Tl Cl Cl Tl Tl Cl Cl Tl Tl Cl Cl Tl Tl Cl Cl Tl Tl Cl Cl Tl Tl Cl Cl Tl Tl Cl Cl Tl Tl Cl Cl Tl Tl Cl Cl Tl Tl Cl Cl Tl Tl Cl Cl Tl Tl Cl Cl Tl Tl Cl Cl Tl", "substrate_atoms": 96, "positions_from_the_learned_potential_A": [[-2.13, 6.39, 7.06], [-4.26, 8.52, 7.02], [-4.26, 4.26, 10.0], [-2.13, 6.39, 10.02], [-2.13, 6.39, 13.03], [-4.26, 4.26, 13.03], [-4.26, 4.26, 16.04], [-2.13, 6.39, 16.04], [-2.14, 6.37, 19.06], [4.26, 12.78, 19.07], [4.26, 12.77, 22.2], [-2.1, 6.37, 22.02], [-2.13, 10.65, 7.06], [-4.26, 12.78, 7.02], [-4.26, 8.52, 10.0], [-2.13, 10.65, 10.02], [-2.13, 10.65, 13.03], [-4.26, 8.52, 13.03], [-4.26, 8.52, 16.04], [-2.13, 10.65, 16.04], [-2.15, 10.66, 19.06], [-4.26, 8.51, 19.04], [-4.21, 8.47, 22.0], [-2.14, 10.62, 22.02], [-6.39, 10.65, 7.06], [0.0, 4.26, 7.02], [-8.52, 8.52, 10.0], [2.13, 2.13, 10.02], [2.13, 2.13, 13.03], [0.0, 0.0, 13.03], [0.0, 0.0, 16.04], [2.13, 2.13, 16.04], [-6.37, 10.65, 19.07], [0.0, 17.04, 19.06], [0.0, 17.04, 22.03], [2.11, 2.12, 22.06], [2.13, 6.39, 7.06], [0.0, 8.52, 7.02], [0.0, 4.26, 10.0], [2.13, 6.39, 10.02], [2.13, 6.39, 13.03], [0.0, 4.26, 13.03], [0.0, 4.26, 16.04], [2.13, 6.39, 16.04], [2.15, 6.38, 19.06], [0.01, 4.25, 19.04], [0.05, 4.31, 22.0], [2.14, 6.42, 22.01], [2.13, 10.65, 7.06], [0.0, 12.78, 7.02], [0.0, 8.52, 10.0], [2.13, 10.65, 10.02], [2.13, 10.65, 13.03], [0.0, 8.52, 13.03], [0.0, 8.52, 16.04], [2.13, 10.65, 16.04], [2.14, 10.67, 19.06], [-0.0, 8.52, 18.99], [-0.0, 8.51, 21.88], [2.1, 10.66, 22.02], [-6.39, 6.39, 7.06], [-8.52, 8.52, 7.02], [0.0, 12.78, 10.0], [-6.39, 6.39, 10.02], [-6.39, 6.39, 13.03], [0.0, 12.78, 13.03], [0.0, 12.78, 16.04], [-6.39, 6.39, 16.04], [2.13, 14.9, 19.07], [-0.01, 12.78, 19.04], [-0.05, 12.72, 22.0], [-6.4, 6.41, 22.05], [-2.13, 14.91, 7.06], [4.26, 8.52, 7.02], [-4.26, 12.78, 10.0], [6.39, 6.39, 10.02], [6.39, 6.39, 13.03], [4.26, 4.26, 13.03], [4.26, 4.26, 16.04], [6.39, 6.39, 16.04], [6.38, 6.39, 19.07], [-4.26, 12.78, 19.07], [4.26, 4.26, 22.2], [-2.11, 14.92, 22.05], [-2.13, 2.13, 7.06], [-4.26, 4.26, 7.02], [4.27, 8.52, 10.0], [-2.13, 2.13, 10.02], [-2.13, 2.13, 13.03], [4.26, 8.52, 13.03], [4.26, 8.52, 16.04], [-2.13, 2.13, 16.04], [-2.13, 2.14, 19.07], [4.26, 8.53, 19.04], [4.21, 8.57, 22.0], [6.4, 10.63, 22.06], [-8.47, 8.53, 43.38], [-4.21, 4.27, 41.9], [0.91, 11.1, 41.9], [-8.48, 8.53, 39.67], [1.75, 13.65, 40.22], [-4.21, 4.28, 38.01], [0.9, 11.09, 38.01], [-8.47, 8.54, 36.11], [1.76, 13.65, 36.11], [-4.21, 4.28, 34.22], [0.9, 11.09, 34.22], [-8.47, 8.54, 32.32], [1.76, 13.65, 32.32], [-4.21, 4.27, 30.34], [0.86, 11.12, 30.4], [-8.48, 8.53, 28.21], [1.63, 13.67, 28.73], [-4.25, 4.26, 25.16], [0.77, 11.11, 26.6], [1.5, 13.75, 24.95], [-3.36, 6.82, 43.38], [0.9, 2.57, 41.9], [6.02, 9.4, 41.9], [-3.37, 6.83, 39.67], [-1.66, 3.42, 40.22], [0.9, 2.57, 38.01], [6.02, 9.39, 38.01], [-3.36, 6.83, 36.11], [-1.65, 3.42, 36.11], [0.9, 2.57, 34.22], [6.02, 9.39, 34.22], [-3.36, 6.83, 32.32], [-1.65, 3.42, 32.32], [0.92, 2.56, 30.36], [6.03, 9.41, 30.37], [-3.33, 6.72, 28.1], [-1.52, 3.42, 28.72], [1.13, 2.45, 26.53], [6.11, 9.63, 26.54], [-1.48, 3.32, 24.95], [-1.65, 11.94, 43.38], [2.61, 7.68, 41.9], [-0.8, 5.99, 41.9], [-1.66, 11.94, 39.67], [0.05, 8.54, 40.22], [2.61, 7.68, 38.01], [-0.8, 5.98, 38.01], [-1.65, 11.95, 36.11], [0.05, 8.54, 36.11], [2.61, 7.68, 34.22], [-0.8, 5.98, 34.22], [-1.65, 11.95, 32.32], [0.05, 8.54, 32.32], [2.63, 7.74, 30.39], [-0.76, 5.95, 30.4], [-1.76, 11.9, 28.16], [0.05, 8.5, 28.77], [2.61, 7.81, 26.58], [-0.68, 5.97, 26.58], [0.04, 8.57, 25.23], [3.46, 10.23, 43.38], [-0.8, 14.49, 41.9], [-4.21, 12.8, 41.9], [3.45, 10.24, 39.67], [5.16, 6.83, 40.22], [-0.8, 14.5, 38.01], [-4.21, 12.8, 38.01], [3.46, 10.24, 36.11], [5.16, 6.83, 36.11], [-0.8, 14.5, 34.22], [-4.21, 12.8, 34.22], [3.46, 10.24, 32.32], [5.16, 6.83, 32.32], [-0.82, 14.51, 30.37], [-4.22, 12.8, 30.33], [3.42, 10.35, 28.12], [5.17, 6.95, 28.73], [-1.07, 14.59, 26.54], [4.24, 4.29, 25.17], [5.25, 7.04, 24.96], [1.76, 5.12, 43.38], [-2.5, 9.38, 41.9], [-5.91, 7.69, 41.9], [1.75, 5.13, 39.67], [-5.07, 10.24, 40.22], [-2.5, 9.39, 38.01], [-5.91, 7.68, 38.01], [1.76, 5.13, 36.11], [-5.06, 10.24, 36.11], [-2.5, 9.39, 34.22], [-5.91, 7.68, 34.22], [1.76, 5.13, 32.32], [-5.06, 10.24, 32.32], [-2.54, 9.33, 30.4], [-5.92, 7.67, 30.36], [1.89, 5.15, 28.05], [-5.08, 10.11, 28.72], [-2.53, 9.28, 26.6], [-6.04, 7.43, 26.52], [-5.18, 10.02, 24.95]], "relaxed_positions_A": [[-2.13, 6.39, 7.06], [-4.26, 8.52, 7.02], [-4.26, 4.26, 10.0], [-2.13, 6.39, 10.02], [-2.13, 6.39, 13.03], [-4.26, 4.26, 13.03], [-4.26, 4.26, 16.04], [-2.13, 6.39, 16.04], [-2.14, 6.37, 19.04], [4.26, 12.78, 19.09], [4.26, 12.78, 22.2], [-2.09, 6.37, 22.03], [-2.13, 10.65, 7.06], [-4.26, 12.78, 7.02], [-4.26, 8.52, 10.0], [-2.13, 10.65, 10.02], [-2.13, 10.65, 13.03], [-4.26, 8.52, 13.03], [-4.26, 8.52, 16.04], [-2.13, 10.65, 16.04], [-2.15, 10.66, 19.05], [-4.27, 8.51, 19.05], [-4.2, 8.46, 21.98], [-2.15, 10.61, 22.04], [-6.39, 10.65, 7.06], [0.0, 4.26, 7.02], [-8.52, 8.52, 10.0], [2.13, 2.13, 10.02], [2.13, 2.13, 13.03], [0.0, 0.0, 13.03], [0.0, 0.0, 16.04], [2.13, 2.13, 16.04], [-6.37, 10.65, 19.06], [0.0, 17.04, 19.07], [0.0, 17.04, 22.01], [2.12, 2.11, 22.08], [2.13, 6.39, 7.06], [0.0, 8.52, 7.02], [0.0, 4.26, 10.0], [2.13, 6.39, 10.02], [2.13, 6.39, 13.03], [0.0, 4.26, 13.03], [0.0, 4.26, 16.04], [2.13, 6.39, 16.04], [2.15, 6.38, 19.04], [0.02, 4.25, 19.05], [0.06, 4.32, 21.98], [2.14, 6.43, 22.03], [2.13, 10.65, 7.06], [0.0, 12.78, 7.02], [0.0, 8.52, 10.0], [2.13, 10.65, 10.02], [2.13, 10.65, 13.03], [0.0, 8.52, 13.03], [0.0, 8.52, 16.04], [2.13, 10.65, 16.04], [2.14, 10.67, 19.05], [-0.0, 8.52, 18.99], [-0.0, 8.52, 21.87], [2.09, 10.66, 22.04], [-6.39, 6.39, 7.06], [-8.52, 8.52, 7.02], [0.0, 12.78, 10.0], [-6.39, 6.39, 10.02], [-6.39, 6.39, 13.03], [0.0, 12.78, 13.03], [0.0, 12.78, 16.04], [-6.39, 6.39, 16.04], [2.13, 14.89, 19.06], [-0.01, 12.79, 19.05], [-0.05, 12.72, 21.99], [-6.4, 6.4, 22.08], [-2.13, 14.91, 7.06], [4.26, 8.52, 7.02], [-4.26, 12.78, 10.0], [6.39, 6.39, 10.02], [6.39, 6.39, 13.03], [4.26, 4.26, 13.03], [4.26, 4.26, 16.04], [6.39, 6.39, 16.04], [6.38, 6.39, 19.06], [-4.26, 12.78, 19.09], [4.26, 4.26, 22.2], [-2.11, 14.93, 22.08], [-2.13, 2.13, 7.06], [-4.26, 4.26, 7.02], [4.27, 8.52, 10.0], [-2.13, 2.13, 10.02], [-2.13, 2.13, 13.03], [4.26, 8.52, 13.03], [4.26, 8.52, 16.04], [-2.13, 2.13, 16.04], [-2.13, 2.15, 19.06], [4.27, 8.53, 19.05], [4.2, 8.57, 21.99], [6.41, 10.64, 22.09], [-8.48, 8.53, 43.27], [-4.22, 4.27, 41.79], [0.9, 11.1, 41.79], [-8.49, 8.53, 39.56], [1.74, 13.65, 40.11], [-4.22, 4.28, 37.89], [0.89, 11.09, 37.89], [-8.48, 8.54, 36.0], [1.75, 13.65, 36.0], [-4.22, 4.28, 34.1], [0.89, 11.09, 34.1], [-8.48, 8.54, 32.21], [1.75, 13.65, 32.21], [-4.22, 4.28, 30.28], [0.84, 11.11, 30.35], [-8.48, 8.53, 28.23], [1.63, 13.63, 28.63], [-4.24, 4.26, 25.24], [0.77, 11.09, 26.64], [1.53, 13.76, 24.95], [-3.37, 6.82, 43.27], [0.89, 2.57, 41.79], [6.01, 9.39, 41.79], [-3.38, 6.83, 39.56], [-1.67, 3.42, 40.11], [0.89, 2.57, 37.89], [6.01, 9.39, 37.89], [-3.37, 6.83, 36.0], [-1.66, 3.42, 36.0], [0.89, 2.57, 34.1], [6.01, 9.39, 34.1], [-3.37, 6.83, 32.21], [-1.66, 3.42, 32.21], [0.9, 2.58, 30.31], [6.0, 9.39, 30.32], [-3.34, 6.71, 28.03], [-1.52, 3.45, 28.62], [1.1, 2.47, 26.57], [6.09, 9.61, 26.58], [-1.5, 3.29, 24.95], [-1.66, 11.93, 43.27], [2.6, 7.68, 41.79], [-0.81, 5.99, 41.79], [-1.67, 11.94, 39.56], [0.04, 8.53, 40.11], [2.6, 7.68, 37.89], [-0.81, 5.98, 37.89], [-1.66, 11.94, 36.0], [0.04, 8.54, 36.0], [2.6, 7.68, 34.1], [-0.81, 5.98, 34.1], [-1.66, 11.94, 32.21], [0.04, 8.54, 32.21], [2.62, 7.73, 30.35], [-0.76, 5.96, 30.36], [-1.75, 11.89, 28.12], [0.05, 8.51, 28.71], [2.59, 7.83, 26.62], [-0.66, 5.98, 26.62], [0.05, 8.57, 25.21], [3.45, 10.23, 43.27], [-0.81, 14.49, 41.79], [-4.22, 12.8, 41.79], [3.44, 10.24, 39.56], [5.15, 6.83, 40.11], [-0.81, 14.5, 37.89], [-4.22, 12.8, 37.89], [3.45, 10.24, 36.0], [5.15, 6.83, 36.0], [-0.81, 14.5, 34.1], [-4.22, 12.8, 34.1], [3.45, 10.24, 32.21], [5.15, 6.83, 32.21], [-0.82, 14.49, 30.32], [-4.22, 12.8, 30.27], [3.44, 10.36, 28.06], [5.13, 6.94, 28.63], [-1.05, 14.55, 26.59], [4.23, 4.29, 25.24], [5.28, 7.01, 24.95], [1.75, 5.12, 43.27], [-2.51, 9.38, 41.79], [-5.92, 7.69, 41.79], [1.74, 5.13, 39.56], [-5.08, 10.24, 40.11], [-2.51, 9.39, 37.89], [-5.92, 7.68, 37.89], [1.75, 5.13, 36.0], [-5.07, 10.24, 36.0], [-2.51, 9.39, 34.1], [-5.92, 7.68, 34.1], [1.75, 5.13, 32.21], [-5.07, 10.24, 32.21], [-2.54, 9.34, 30.36], [-5.92, 7.68, 30.31], [1.9, 5.14, 27.97], [-5.05, 10.14, 28.62], [-2.51, 9.28, 26.64], [-6.01, 7.46, 26.56], [-5.2, 10.05, 24.95]], "largest_force_eV_per_A": 0.051}, "notes_on_the_results": {"warnings": ["TlCl's bare levels, and so the dipole, are those of its partly filled plane, and may be far from a real surface's. So may the line-up, where the crystals hardly bond.", "The joined cell has rearranged, moving an atom of Cl in TlCl by 1.3 Å, and another search could end elsewhere.", "The comparison with measurements had no search of the whole zone, and took every spin–orbit shift from r²SCAN, so it doesn't test how the edges of TlCl are found here."]}, "run_times": ["structure search with the learned potential PET-MAD and D3 (196 atoms): 260 s on 16 vCPUs (AMD EPYC).", "r²SCAN+rVV10 potentials and edges of a bulk crystal in our DFT code, 2 runs (2 atoms): 4 s each on 16 vCPUs (AMD EPYC).", "HSE06 band edges of a bulk crystal in our DFT code, 2 runs (2 atoms): 4 s each on 16 vCPUs (AMD EPYC).", "r²SCAN+rVV10 relaxation of a slab in our DFT code, 3 runs (96 to 196 atoms): 69 to 667 s each on 16 vCPUs (AMD EPYC, Intel Xeon).", "r²SCAN+rVV10 single point of a slab in our DFT code, 3 runs (96 to 196 atoms): 64 to 178 s each on 16 vCPUs (AMD EPYC, Intel Xeon).", "HSE06 band edges of SrS, at listed points and over the zone, in our DFT code (2 atoms): 5 s on 16 vCPUs (AMD EPYC).", "HSE06 band edges of TlCl, at listed points and over the zone, in our DFT code (2 atoms): 6 s on 16 vCPUs (AMD EPYC).", "HSE06 band edges of TlCl over the zone, without and with spin–orbit coupling, each started from r²SCAN, in our DFT code (2 atoms): 19 s on 16 vCPUs (Intel Xeon)."]}